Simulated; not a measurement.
{"formula": "Y4Al", "space_group": "I4/m", "property": "orbital make-up of the electronic states", "method": {"name": "r²SCAN, with Löwdin's projections of the states", "program": "our DFT code", "known_error": "In our tests on 61 crystals, our DFT code and VASP agreed within 0.05 eV on a centre and 1 point on a share nine times in ten, but another choice of orbitals often changes a share by 10 to 60% of itself, and typically moves a centre by 0.1 eV, or by 0.3 for an early metal's d and 0.7 for a metal's p."}, "notes": ["Our DFT code projects the states on free atoms' orbitals, made orthogonal by Löwdin's method, and our own script averages over energy, so counts and shares are approximate.", "A shell's centre is the mean energy of the middle 80% of its filled states, over all its element's atoms, and its marks are the means around their 10% and 90% points. Its count includes its share of the bonds, so a formally empty shell has one too.", "Energies are from the Fermi level, and states are counted down to −17 eV. A shell may have gaps between its marks, so its centre is a mean and needn't be a level. Weight in a distant band can pull a mark far out, and the centre too.", "Densities of states are of both spins, and are converged to about 5%, except beside narrow peaks and in dips. Those at the Fermi level are averaged over about 0.1 eV, so beside a steep edge they take in its tail.", "The rest of the states lies in shells that aren't named, such as most elements' outer s, or in no orbital, as between the atoms. Most metals' empty p shells aren't projected on, so their neighbours' counts and shares take in part of that weight.", "The d shell of Y is wide enough to take in part of the neighbours' states, so its weight in the filled states and at the Fermi level can be too high.", "The remaining notes are on the crystal's structure and ground state.", "r²SCAN can give a metal moments that are too large, or that the real one lacks, and can choose the wrong order."], "caution": "The crystal's structure or ground state is in some doubt; see the notes after the results.", "values": {"filled_shells": {"Y 4d": {"electrons_per_atom": 2.0, "centre_eV": -1.16, "lower_mark_eV": -3.0, "upper_mark_eV": -0.2}, "Al 3p": {"electrons_per_atom": 2.4, "centre_eV": -1.89, "lower_mark_eV": -3.5, "upper_mark_eV": -0.5}}, "states_at_the_fermi_level_per_eV_per_atom": 0.76, "mean_states_per_eV_per_atom_in_ranges_from_the_fermi_level": {"−1.5 to 0 eV": 0.96, "−0.3 to 0 eV": 0.95, "0 to 0.3 eV": 0.51, "0 to 1.5 eV": 1.16}, "shares_at_the_fermi_level_percent": {"Y 4d": 79, "Al 3p": 9, "the rest": 12}, "states_at_the_fermi_level_per_eV_per_atom_of_its_element": {"Y 4d": 0.75, "Al 3p": 0.33}}, "structure": {"cell": {"a": 9.018, "c": 3.68}, "sites": [["Y", "8h", 0.233, 0.4183, 0], ["Al", "2a", 0, 0, 0]], "relaxed_in": "r²SCAN", "starting_structure": "a guess, made by putting other elements into a known structure and scaling its cell"}, "ground_state": {"method": "r²SCAN", "program": "our DFT code", "energy_above_hull_meV_per_atom": 36, "magnetic_order": "antiferromagnetic"}, "notes_on_the_results": {"notes": ["Within 1.5 eV of the Fermi level the density of states, per eV and atom and averaged over about 0.1 eV, is highest (1.64) at +1.25 eV. Within 1.5 eV of the Fermi level it is lowest (0.48) at +0.15 eV.", "The remaining notes are on the crystal's structure and ground state.", "The crystal's relaxation moved far from the starting structure."]}, "run_times": {"this_property": ["Our DFT code, r²SCAN single point with density of states, 2 runs (10 atoms, 160 k-points, 1,152-point k-mesh for the density of states, spin-polarised): 2.0 to 3.0 min each on 16 vCPUs (Intel Xeon)."]}}